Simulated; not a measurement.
{"series": "Defects between the sites in α-Al2O3, at the charge +3", "what_changes": "the guest", "about": "These values are gathered from the members' own records, and the series may have further members that aren't given here. A pair of members is compared in the methods that have both. The methods disagree on it if two put it in opposite orders, each by more than any stated margin, and it's otherwise too close to tell if one is within that margin. Signs are counted likewise. A percentage is null where the mean size is within the margin. Agreement between methods doesn't show that they're right.", "quantities": [{"quantity": "the relaxation volume with the Fermi level tied to the conduction band's edge, in Å³", "methods_and_checks": ["Plane-wave PAW DFT, from supercells' stresses, with each method on its own lattice. Against measurements, and as a share of their mean size, HSE06 missed the volumes of 12 dopants in Si, Ge, GaAs and diamond by 20% on average, the pressure shifts of 16 levels in Si, Ge, GaAs and InP by 19%, and the traceless dipoles of 6 defects in Si and diamond by 26%, with every clear sign right. Most of those levels' shifts are largely the band's own. No other host was checked, and so no oxide or nitride."], "members": [{"member": "an interstitial Ag", "note": "The search met a lower arrangement of the same atoms, as another defect or with the host rebuilt, so this one is only metastable.", "HSE06": 45.5, "DD-r²SCAN": 44.2, "r²SCAN": 45.2}, {"member": "an interstitial Al", "HSE06": 37.7, "DD-r²SCAN": 36.6, "r²SCAN": 37.3}, {"member": "an interstitial Co", "HSE06": 37.2, "DD-r²SCAN": 36.2, "r²SCAN": 36.8}, {"member": "an interstitial Cu", "HSE06": 38.9, "DD-r²SCAN": 37.7, "r²SCAN": 38.5}, {"member": "an interstitial Fe", "HSE06": 37.9, "DD-r²SCAN": 37.0, "r²SCAN": 37.5}, {"member": "an interstitial Ir", "note": "The search met a lower arrangement of the same atoms, as another defect or with the host rebuilt, so this one is only metastable. At the charge +3 the added Ir has taken a site of Al, and the atom between the sites is the Al that it ousted."}, {"member": "an interstitial Rh", "note": "At the charge +3 the added Rh has taken a site of Al, and the atom between the sites is the Al that it ousted."}, {"member": "an interstitial Ru", "note": "At the charge +3 the added Ru has taken a site of Al, and the atom between the sites is the Al that it ousted."}, {"member": "an interstitial Ta", "HSE06": 50.6, "DD-r²SCAN": 49.3, "r²SCAN": 50.3}]}]}